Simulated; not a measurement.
{"material": "R-3m RbSmO₂(0001) on Fm-3m ZrO₂(111)", "family": "junctions of semiconductors and insulators", "design": {"substrate": "ZrO2 Fm-3m", "film": "RbSmO2", "fit": 1}, "method": "One abrupt interface between two stoichiometric slabs in vacuum, at 0 K, with the film strained to the substrate. Indices are on the axes of each space group's standard setting. Each crystal was relaxed beforehand in r²SCAN+rVV10 in VASP. The learned potential PET-MAD ranked its faces and endings, and with D3 chose the arrangement, and but for magnetic metals and some other magnets set the film's thinning and inner displacements and each slab's far face, which DFT holds as they are. r²SCAN+rVV10 in our DFT code (PAW, 480 eV, dipole correction) relaxed up to 6 Å on each side of the interface, and the same atoms of each slab alone, for up to three pairs of endings. The values are those of the pair with the highest work of separation less the cost of its two cuts, which is the potential's less what the bare slabs gain in DFT. Band edges are those of the unstrained bulk crystals in HSE06, plus any spin–orbit shift from r²SCAN in VASP, lined up by the atoms' potentials in each slab's middle, and followed to the interface along any field there.", "check_against_measurements": {"summary": "The valence offsets were compared with published measurements on 103 pairs, whatever face was measured, and the conduction offsets on 40, many of them derived from measured gaps. They were 0.91 and 0.93 eV off (root mean square). Half of the valence offsets were within 0.38 eV, but 19 missed by over 1 eV, and the worst by 3.9 eV. Sorted afterwards, those with a face that is said to be made neutral by a partly filled plane, or with a warning of a field, did no better than predicting no change, and those with a gap of over 6 eV were about 1.2 eV off. The work and the dipole are unchecked. About a fifth of the library was added after this comparison: most of its magnets, ordered alloys and semimetals, every crystal of over 24 atoms, and those with Pr, Nd or a noble gas.", "properties": {"valence offset": {"bar": "missed, with a mean error in a change of 0.92 eV, against a bar of 0.35 and 1.76 for predicting no change", "least_change_taken_as_resolved": "0.95 eV"}, "conduction offset": {"bar": "missed, with a mean error in a change of 0.70 eV, against a bar of 0.35 and 1.42 for predicting no change", "least_change_taken_as_resolved": "0.95 eV"}}}, "known_limit": "Where our DFT code holds a lanthanide's 4f shell in the core, it uses pslibrary's PAW files with an added f projector. That projector was set by agreement with VASP, so a repeat in VASP isn't wholly independent. Our DFT code often warns that a k-mesh, which is shifted off Γ, lacks the crystal's symmetry. For 107 bulk crystals with that warning, the HSE06 gaps were within 0.1 eV of VASP's. Its effect on the slabs is untested.", "warnings": ["The 4f electrons of Sm are held in the core, as for a trivalent atom, by pslibrary's PAW files with an added f projector that was set by agreement with VASP.", "Nothing tests how far the two crystals would react in time, or whether this interface could be grown. Other faces, endings or oxygen contents can give very different values."], "caution": "Some of these results are doubtful; see the notes after them.", "substrate": {"formula": "ZrO2", "space_group": "Fm-3m", "lattice_lengths_A": [5.081, 5.081, 5.081], "face": "(111)", "cells_in_the_ending": 1, "outer_planes_before_relaxing": "O, Zr at 0.7 Å, O at 1.5 Å, O at 2.9 Å", "on_the_relaxed_bare_face": "each element's outermost atom lies at a depth of 0.0 Å for O and 0.8 Å for Zr", "hse06_gap_eV": 5.0, "r2scan_rvv10_gap_without_spin_orbit_coupling_eV": 3.89, "spin_orbit_coupling_included": true, "bare_ionisation_energy_eV": 7.88, "bare_electron_affinity_eV": 2.89}, "film": {"formula": "RbSmO2", "space_group": "R-3m", "lattice_lengths_A": [3.572, 3.572, 19.51], "face": "(0001)", "cells_in_the_ending": 2, "outer_planes_before_relaxing": "Rb, O₂ at 2.1 Å", "on_the_relaxed_bare_face": "each element's outermost atom lies at a depth of 0.0 Å for Rb, 1.7 Å for O and 2.9 Å for Sm", "note": "The lattice lengths are the unstrained crystal's, and the bare levels the strained film's.", "hse06_gap_eV": 4.88, "r2scan_rvv10_gap_without_spin_orbit_coupling_eV": 3.89, "spin_orbit_coupling_included": true, "bare_ionisation_energy_eV": 2.4, "bare_electron_affinity_eV": -2.49}, "fit": "2 cells of RbSmO₂(0001) on 2 of ZrO₂(111), with [11-20] along [10-1], in 22.4 Å² and 66 atoms; the film is strained by +0.6% and +0.6% in the plane and −0.2% along its normal", "values": {"valence_offset_eV": 3.94, "conduction_offset_eV": 3.83, "work_of_separation_J_per_m2": 0.26, "shortest_distance_across_A": 3.32, "interface_dipole_eV": -1.55, "alignment": "staggered (type II), with the lower conduction edge in ZrO₂ and the higher valence edge in RbSmO₂"}, "standard_errors": {"valence_offset_eV": 0.2, "conduction_offset_eV": 0.2, "interface_dipole_eV": 0.2}, "definitions": {"valence_offset_eV": "The film's valence edge less the substrate's.", "conduction_offset_eV": "The film's conduction edge less the substrate's.", "work_of_separation_J_per_m2": "The energy to part the interface into two relaxed slabs, with the film still strained.", "shortest_distance_across_A": "The shortest distance between an atom of the substrate and one of the film.", "interface_dipole_eV": "How far joining raises the film's levels against the substrate's, from where a common vacuum level puts them.", "standard_errors": "Rough allowances for tied endings, a field in a slab, charge in r²SCAN's bands or a semimetal's gap on the k-mesh. They aren't statistical, and leave out the method's own error."}, "search": ["the learned potential PET-MAD, with D3's dispersion, relaxed 32 placings, and has a work of separation of 0.67 J/m² for this one", "ZrO₂ ends, before relaxing and in one cell of its face, in O, Zr at 0.7 Å, O at 1.5 Å, O at 2.9 Å", "RbSmO₂(0001) is made neutral by a partly filled outer plane, and ends, before relaxing and in 2 cells of its face, in Rb, O₂ at 2.1 Å", "the potential has no spin, and was given Y in place of Sm"], "other_endings": [], "bonding": "shortest distance across 3.32 Å (Rb–O, the film's atom first); contacts within 1.17 times their covalent radii and 0.7 Å of both atoms' shortest: Rb–O 8.9 per nm² at 3.32–3.33 Å", "structure": {"cell_A": [[3.593, 0.0, 0.0], [0.0, 6.223, 0.0], [0.0, 0.0, 53.76]], "symbols": "O Zr O O Zr O O Zr O O Zr O O Zr O O Zr O O Zr O O Zr O O Zr O O Zr O O Zr O O Zr O O Zr O O Zr O Rb O O Sm Sm O O Rb Rb O O Sm Sm O O Rb Rb O O Sm Sm O O Rb", "substrate_atoms": 42, "positions_from_the_learned_potential_A": [[0.0, 2.07, 6.57], [3.59, 6.21, 7.36], [1.8, 1.04, 8.1], [0.0, 6.22, 9.51], [1.79, 1.03, 10.25], [0.0, 2.07, 10.98], [1.8, 1.04, 12.45], [0.0, 2.07, 13.19], [3.59, 0.0, 13.92], [0.0, 2.07, 15.39], [0.0, 0.0, 16.12], [1.8, 1.04, 16.85], [0.0, 0.0, 18.32], [1.8, 1.04, 19.05], [0.0, 2.07, 19.79], [1.8, 1.0, 21.25], [3.59, 2.07, 21.95], [0.0, 0.09, 22.8], [3.59, 2.19, 24.27], [0.0, 6.22, 24.9], [1.8, 0.93, 25.7], [1.8, 5.19, 6.57], [1.79, 3.1, 7.36], [0.0, 4.15, 8.1], [1.8, 3.11, 9.51], [3.59, 4.15, 10.25], [1.8, 5.18, 10.98], [3.59, 4.15, 12.45], [1.8, 5.19, 13.19], [1.8, 3.11, 13.92], [1.8, 5.19, 15.39], [1.8, 3.11, 16.12], [3.59, 4.15, 16.85], [1.8, 3.11, 18.32], [0.0, 4.15, 19.05], [1.8, 5.19, 19.79], [3.59, 4.19, 21.32], [1.8, 5.21, 21.95], [1.79, 3.03, 22.71], [1.8, 5.1, 24.1], [1.78, 3.16, 24.83], [0.02, 4.3, 25.83], [1.78, 4.89, 47.19], [1.78, 3.01, 45.27], [3.58, 5.98, 45.39], [1.78, 0.9, 44.32], [3.58, 3.97, 44.19], [1.78, 5.06, 43.1], [3.58, 1.88, 43.16], [3.58, 6.07, 41.07], [1.79, 2.96, 41.07], [3.58, 4.0, 39.0], [1.79, 0.88, 39.0], [3.58, 1.92, 37.83], [1.79, 5.03, 37.83], [3.58, 6.07, 36.66], [1.78, 2.96, 36.66], [1.79, 0.88, 34.58], [3.58, 4.0, 34.58], [1.79, 5.01, 32.64], [3.58, 1.96, 32.6], [1.79, 2.94, 31.37], [3.58, 6.08, 31.48], [1.79, 0.83, 30.46], [3.59, 4.06, 30.36], [1.79, 5.12, 28.42]], "relaxed_positions_A": [[0.0, 2.07, 6.57], [3.59, 6.21, 7.36], [1.8, 1.04, 8.1], [0.0, 6.22, 9.51], [1.79, 1.03, 10.25], [0.0, 2.07, 10.98], [1.8, 1.04, 12.45], [0.0, 2.07, 13.19], [3.59, 0.0, 13.92], [0.0, 2.07, 15.39], [0.0, 0.0, 16.12], [1.8, 1.04, 16.85], [0.0, 0.0, 18.32], [1.8, 1.04, 19.05], [0.0, 2.07, 19.79], [1.8, 1.0, 21.24], [3.59, 2.07, 21.99], [0.0, 0.08, 22.8], [3.59, 2.21, 24.24], [0.0, 6.21, 24.92], [1.8, 0.95, 25.64], [1.8, 5.19, 6.57], [1.79, 3.1, 7.36], [0.0, 4.15, 8.1], [1.8, 3.11, 9.51], [3.59, 4.15, 10.25], [1.8, 5.18, 10.98], [3.59, 4.15, 12.45], [1.8, 5.19, 13.19], [1.8, 3.11, 13.92], [1.8, 5.19, 15.39], [1.8, 3.11, 16.12], [3.59, 4.15, 16.85], [1.8, 3.11, 18.32], [0.0, 4.15, 19.05], [1.8, 5.19, 19.79], [3.59, 4.2, 21.31], [1.8, 5.21, 21.98], [1.8, 3.04, 22.7], [1.8, 5.1, 24.1], [1.79, 3.14, 24.86], [0.0, 4.29, 25.79], [1.79, 4.88, 47.29], [1.79, 3.0, 45.36], [3.58, 5.97, 45.48], [1.78, 0.89, 44.41], [3.58, 3.96, 44.28], [1.79, 5.05, 43.2], [3.58, 1.86, 43.25], [3.59, 6.06, 41.17], [1.79, 2.95, 41.17], [3.59, 3.98, 39.09], [1.79, 0.87, 39.09], [3.59, 1.91, 37.92], [1.79, 5.02, 37.92], [3.58, 6.06, 36.75], [1.79, 2.95, 36.75], [1.79, 0.87, 34.68], [3.59, 3.98, 34.68], [1.79, 4.98, 32.65], [3.59, 1.96, 32.58], [1.79, 2.93, 31.35], [3.59, 6.07, 31.52], [1.79, 0.8, 30.37], [3.59, 4.08, 30.24], [1.79, 5.16, 28.45]], "largest_force_eV_per_A": 0.029}, "notes_on_the_results": {"warnings": ["Alone, the slab of RbSmO₂ has states deep in its gap, as a face that isn't fully reconstructed does. Its bare levels, the dipole and the work may therefore be far from a real surface's, and so may the line-up where the crystals hardly bond.", "In r²SCAN's narrower gaps the two crystals' bands overlap, so charge that passes between them may make the offsets too small."]}, "run_times": ["structure search with the learned potential PET-MAD and D3 (66 atoms): 173 s on 16 vCPUs (AMD EPYC).", "r²SCAN+rVV10 potentials and edges of a bulk crystal in our DFT code, 2 runs (3 to 4 atoms): 3 to 6 s each on 16 vCPUs (AMD EPYC, Intel Xeon).", "HSE06 band edges of a bulk crystal in our DFT code (3 atoms): 7 s on 16 vCPUs (Intel Xeon).", "HSE06 band edges of a bulk crystal in our DFT code (4 atoms): 40 s on 16 vCPUs (AMD EPYC).", "r²SCAN+rVV10 relaxation of a slab in our DFT code, 3 runs (24 to 66 atoms): 54 to 396 s each on 16 vCPUs (AMD EPYC).", "r²SCAN+rVV10 single point of a slab in our DFT code, 3 runs (24 to 66 atoms): 18 to 101 s each on 16 vCPUs (AMD EPYC)."]}